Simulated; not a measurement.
{"formula": "Ga3Cm(BO3)4", "space_group": "R32", "property": "orbital make-up of the electronic states", "method": {"name": "r²SCAN, with Löwdin's projections of the states", "program": "our DFT code", "known_error": "In our tests on 61 crystals, our DFT code and VASP agreed within 0.05 eV on a centre and 1 point on a share nine times in ten, but another choice of orbitals often changes a share by 10 to 60% of itself, and typically moves a centre by 0.1 eV, or by 0.3 for an early metal's d and 0.7 for a metal's p."}, "notes": ["Our DFT code projects the states on free atoms' orbitals, made orthogonal by Löwdin's method, and our own script averages over energy, so counts and shares are approximate.", "A shell's centre is the mean energy of the middle 80% of its filled states, over all its element's atoms, and its marks are the means around their 10% and 90% points. Its count includes its share of the bonds, so a formally empty shell has one too.", "What a shell has below the lowest energy that is counted, as in the 2s bands of N, O and F, is left out, so its count can be short.", "Energies are from the valence-band top, and states are counted down to −12 eV, or −17 for Ga 4s. A shell may have gaps between its marks, so its centre is a mean and needn't be a level. Weight in a distant band can pull a mark far out, and the centre too.", "In reality the 5f states of Cm are much changed by spin–orbit coupling and by correlation, which are left out, so their figures are only a rough guide.", "The shares of the highest filled and the lowest empty state are means over any states that are degenerate with them. Those within 0.3 eV can differ, since a flatter band nearby can outweigh that state.", "The rest of the states lies in shells that aren't named, such as most elements' outer s, or in no orbital, as between the atoms. Most metals' empty p shells aren't projected on, so their neighbours' counts and shares take in part of that weight.", "The d shell of Cm is wide enough to take in part of the neighbours' states, so its weight in the filled states can be too high.", "The remaining notes are on the crystal's structure and ground state.", "Nearly all the compounds of Cm from which the hull is built are copies of like elements' compounds, so a missing competing phase is likelier than usual.", "The gap in r²SCAN is typically 20 to 30% too narrow, by our tests.", "With spin–orbit coupling a gap in r²SCAN is usually too narrow, so it needn't be nearer the real one than the gap without.", "r²SCAN can choose the wrong magnetic order, or give one to a crystal that really has none."], "caution": "The crystal's structure or ground state is in some doubt; see the notes after the results.", "structure": {"cell": {"a": 9.5, "c": 7.491}, "sites": [["Ga", "9d", 0.4479, 0, 0], ["Cm", "3a", 0, 0, 0], ["B", "3b", 0, 0, 0.5], ["B", "9e", 0.555, 0, 0.5], ["O", "9e", 0.1456, 0, 0.5], ["O", "9e", 0.4094, 0, 0.5], ["O", "18f", 0.028, 0.8126, 0.187]], "relaxed_in": "r²SCAN", "starting_structure": "a guess, made by putting other elements into another crystal's structure, with its cell estimated from like compounds, by learned potentials and a fit to DFT's volumes"}, "values": {"filled_shells": {"Ga 4s": {"electrons_per_atom": 0.5, "centre_eV": -6.88, "lower_mark_eV": -8.2, "upper_mark_eV": -3.2}, "Ga 4p": {"electrons_per_atom": 0.8, "centre_eV": -4.73, "lower_mark_eV": -7.1, "upper_mark_eV": -2.0}, "Cm 6d": {"electrons_per_atom": 1.1, "centre_eV": -3.39, "lower_mark_eV": -6.3, "upper_mark_eV": -1.1}, "Cm 5f": {"electrons_per_atom": 7.1, "centre_eV": -0.63, "lower_mark_eV": -1.9, "upper_mark_eV": -0.2}, "B 2p": {"electrons_per_atom": 1.0, "centre_eV": -4.78, "lower_mark_eV": -6.7, "upper_mark_eV": -2.6}, "O 2p": {"electrons_per_atom": 4.9, "centre_eV": -3.14, "lower_mark_eV": -6.7, "upper_mark_eV": -0.8}}, "shares_within_0.3_eV_of_the_valence_band_top_percent": {"Cm 5f": 53, "O 2p": 45, "Cm 6d": 1, "the rest": 1}, "shares_within_0.3_eV_of_the_conduction_band_bottom_percent": {"Cm 5f": 96, "O 2p": 1, "B 2p": 1, "the rest": 1}, "shares_of_the_highest_filled_state_percent": {"O 2p": 61, "Cm 5f": 36, "Cm 6d": 1, "the rest": 1}, "shares_of_the_lowest_empty_state_percent": {"Cm 5f": 90, "B 2p": 3, "Ga 4s": 3, "O 2p": 1, "Cm 6d": 1, "the rest": 2}, "other_spins_edge_below_the_valence_band_top_eV": 0.23, "other_spins_edge_above_the_conduction_band_bottom_eV": 0.68, "top_and_bottom_have_opposite_spins": true}, "ground_state": {"method": "r²SCAN", "program": "our DFT code", "energy_above_hull_meV_per_atom": 6, "magnetic_order": "ferromagnetic", "kind_of_order_is_decided_in_this_method": false}, "notes_on_the_results": {"notes": ["The remaining notes are on the crystal's structure and ground state.", "The magnetic order is undecided, since the lowest states are too close to rank with confidence.", "The gap depends on the order: in r²SCAN and on the same k-points, another state, with opposed spins and no net moment, has a gap that is 0.09 eV wider."]}, "run_times": {"this_property": ["Our DFT code, r²SCAN single point with density of states (20 atoms, 5×5×5 k-mesh, 10×10×10 k-mesh for the density of states, spin-polarised): 86 s on 16 vCPUs (Intel Xeon)."]}}